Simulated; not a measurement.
{"material": "Cmcm ZrSi(111) on R3c ZnSnO₃(11-20)", "family": "metals on semiconductors and insulators", "design": {"substrate": "ZnSnO3", "film": "ZrSi", "fit": 1}, "method": "One abrupt interface between two stoichiometric slabs in vacuum, at 0 K, with the film strained to the substrate. Indices are on the axes of each space group's standard setting. Each crystal was relaxed beforehand in r²SCAN+rVV10 in VASP. The learned potential PET-MAD ranked its faces and endings, and with D3 chose the arrangement, and but for magnetic metals and some other magnets set the film's thinning and inner displacements and each slab's far face, which DFT holds as they are. r²SCAN+rVV10 in our DFT code (PAW, 480 eV, dipole correction) relaxed up to 6 Å on each side of the interface, and the same atoms of each slab alone, for up to three pairs of endings. The values are those of the pair with the highest work of separation less the cost of its two cuts, which is the potential's less what the bare slabs gain in DFT. Band edges are those of the unstrained bulk crystals in HSE06, plus any spin–orbit shift from r²SCAN in VASP, lined up by the atoms' potentials in each slab's middle, and followed to the interface along any field there.", "check_against_measurements": {"summary": "The barriers were compared with published measurements on 249 pairs, whatever face was measured and with a pair's two barriers related by its measured gap, and were 0.45 eV off for electrons and 0.53 for holes (root mean square), with the largest misses on wide gaps. Their differences between two substrates under one metal beat predicting none, though for electrons only narrowly without the gaps of over 5 eV, but those between two metals on one substrate didn't: they were 0.44 eV off against 0.38, though 70% of those measured at 0.2 eV or more had the right sign. The works were compared with those of 62 pairs, mostly from liquid drops on ceramics or glass and then raised by 28% (the median by which the solid metals' calculated surface energies exceed their liquids' measured surface tensions), and were 0.76 J/m² too high on average, most of all on nitrides, SiC and diamond, and their differences were worse than predicting none (1.04 against 0.54 J/m²). The dipole is unchecked. Where two metals' barriers were calculated to differ by 0.65 eV or more, the measured difference was typically a third of that, so a ranking of metals is the calculation's, and may not hold in real contacts. The 25 electron barriers that were calculated at 0.6 eV or less, with 1.5 eV or more for holes, were 0.5 eV too low on average. About a fifth of the library was added after this comparison: most of its magnets, ordered alloys and semimetals, every crystal of over 24 atoms, and those with Pr, Nd or a noble gas. Eleven electron barriers with those metals, seven of them Cr's, were then 0.77 eV off, or 0.43 without Cr on BN, which was 2.2 eV too low. Three more were stopped unfinished.", "properties": {"electron barrier": {"bar": "missed, with an error in a change of substrate of 0.63 eV, against a bar of 0.40 and 1.31 for predicting no change", "least_change_taken_as_resolved": "0.65 eV"}, "hole barrier": {"bar": "missed, with an error in a change of substrate of 0.80 eV, against a bar of 0.40 and 1.71 for predicting no change", "least_change_taken_as_resolved": "0.8 eV"}}, "failed": {"a barrier's change between two metals on one substrate": "an error of 0.44 eV, against a bar of 0.40 and 0.38 for predicting no change", "work of separation": "an error in a change of 1.04 J/m², against a bar of 0.45 and 0.54 for predicting no change"}}, "known_limit": "Against measurements of liquid metals on crystals with a gap, this method's works of separation did worse than predicting no change. They are those of ideal, clean faces, and can be many times the measured ones, above all on diamond, SiC and nitrides. Our DFT code often warns that a k-mesh, which is shifted off Γ, lacks the crystal's symmetry. For 107 bulk crystals with that warning, the HSE06 gaps were within 0.1 eV of VASP's. Its effect on the slabs is untested.", "warnings": ["Nothing tests how far the two crystals would react in time, or whether this interface could be grown. Other faces, endings or oxygen contents can give very different values."], "caution": "Some of these results are doubtful; see the notes after them.", "substrate": {"formula": "ZnSnO3", "space_group": "R3c", "lattice_lengths_A": [5.268, 5.268, 13.991], "face": "(11-20)", "cells_in_the_ending": 1, "outer_planes_before_relaxing": "O₃, Zn₂Sn₂ at 1.0 Å, O₃ at 1.9 Å, O₃ at 2.8 Å", "on_the_relaxed_bare_face": "each element's outermost atom lies at a depth of 0.0 Å for O, 0.9 Å for Zn and 1.1 Å for Sn", "hse06_gap_eV": 3.15, "r2scan_rvv10_gap_without_spin_orbit_coupling_eV": 1.97, "spin_orbit_coupling_included": true, "bare_ionisation_energy_eV": 8.78, "bare_electron_affinity_eV": 5.64}, "film": {"formula": "ZrSi", "space_group": "Cmcm", "lattice_lengths_A": [3.763, 9.933, 3.751], "face": "(111)", "cells_in_the_ending": 1, "outer_planes_before_relaxing": "ZrSi, ZrSi at 0.8 Å, ZrSi at 2.7 Å", "on_the_relaxed_bare_face": "each element's outermost atom lies at a depth of 0.0 Å for Si and 0.3 Å for Zr", "note": "The lattice lengths are the unstrained crystal's, and the bare levels the strained film's.", "bare_work_function_eV": 4.16}, "fit": "3 cells of ZrSi(111) on 2 of ZnSnO₃(11-20), with [10-1] along [1-10-1], in 85.1 Å² and 200 atoms; the film is strained by +4.9% and −1.0% in the plane and −0.1% along its normal", "values": {"electron_barrier_eV": -0.2, "hole_barrier_eV": 3.35, "work_of_separation_J_per_m2": 2.55, "shortest_distance_across_A": 1.72, "interface_dipole_eV": -1.27}, "standard_errors": {"electron_barrier_eV": 0.2, "hole_barrier_eV": 0.2, "interface_dipole_eV": 0.2}, "definitions": {"electron_barrier_eV": "The substrate's conduction edge less the Fermi level.", "hole_barrier_eV": "The Fermi level less the substrate's valence edge.", "work_of_separation_J_per_m2": "The energy to part the interface into two relaxed slabs, with the film still strained.", "shortest_distance_across_A": "The shortest distance between an atom of the substrate and one of the film.", "interface_dipole_eV": "How far joining raises the film's levels against the substrate's, from where a common vacuum level puts them.", "standard_errors": "Rough allowances for tied endings, a field in a slab, charge in r²SCAN's bands or a semimetal's gap on the k-mesh. They aren't statistical, and leave out the method's own error."}, "search": ["the learned potential PET-MAD, with D3's dispersion, relaxed 32 placings, and has a work of separation of 2.65 J/m² for this one", "ZnSnO₃ ends, before relaxing and in one cell of its face, in O₃, Zn₂Sn₂ at 1.0 Å, O₃ at 1.9 Å, O₃ at 2.8 Å", "ZrSi ends, before relaxing and in one cell of its face, in ZrSi, ZrSi at 0.8 Å, ZrSi at 2.7 Å"], "other_endings": [], "bonding": "shortest distance across 1.72 Å (Si–O, the film's atom first); contacts within 1.17 times their covalent radii and 0.7 Å of both atoms' shortest: Si–O 2.4 per nm² at 1.72–1.74 Å, Zr–O 10.6 per nm² at 2.11–2.42 Å, Si–Zn 1.2 per nm² at 2.50 Å, Si–Sn 1.2 per nm² at 2.58 Å", "structure": {"cell_A": [[5.568, 0.0, 0.0], [1.168, 15.285, 0.0], [0.0, 0.0, 44.8]], "symbols": "O O O Zn Zn Sn Sn O O O O O O Zn Zn Sn Sn O O O O O O Zn Zn Sn Sn O O O O O O Zn Zn Sn Sn O O O O O O Zn Zn Sn Sn O O O O O O Zn Zn Sn Sn O O O O O O Zn Zn Sn Sn O O O O O O Zn Zn Sn Sn O O O O O O Zn Zn Sn Sn O O O O O O Zn Zn Sn Sn O O O O O O Zn Zn Sn Sn O O O O O O Zn Zn Sn Sn O O O O O O Zn Zn Sn Sn O O O O O O Zn Zn Sn Sn O O O Si Zr Zr Si Si Zr Zr Si Si Zr Zr Si Si Zr Zr Si Si Zr Zr Si Si Zr Zr Si Si Zr Zr Si Si Zr Zr Si Si Zr Zr Si Si Zr Zr Si Si Zr Zr Si Si Zr Zr Si Si Zr Zr Si Si Zr Zr Si Si Zr Zr Si", "substrate_atoms": 140, "positions_from_the_learned_potential_A": [[4.34, 4.9, 7.17], [0.67, 2.05, 7.48], [2.63, 7.43, 7.55], [0.68, 7.74, 8.18], [5.42, 3.66, 8.05], [2.41, 1.66, 8.37], [2.92, 5.56, 8.3], [2.57, 3.58, 9.0], [0.97, 5.89, 8.98], [4.17, 0.98, 9.17], [1.39, 0.93, 9.99], [3.76, 5.89, 10.11], [5.27, 3.55, 10.1], [3.11, 3.84, 10.89], [3.41, 7.62, 10.94], [5.67, 5.47, 10.82], [5.32, 1.67, 10.88], [5.53, 7.38, 11.61], [3.46, 2.05, 11.72], [1.68, 4.78, 11.91], [4.46, 4.78, 12.48], [0.67, 2.05, 12.67], [2.76, 7.38, 12.76], [6.15, 7.64, 13.52], [5.86, 3.82, 13.52], [2.55, 1.66, 13.52], [2.84, 5.48, 13.52], [2.47, 3.56, 14.27], [0.96, 5.88, 14.36], [4.16, 0.96, 14.55], [1.38, 0.96, 15.11], [3.74, 5.88, 15.31], [5.25, 3.56, 15.4], [3.08, 3.82, 16.15], [3.37, 7.64, 16.15], [5.63, 5.48, 16.15], [5.33, 1.66, 16.15], [5.55, 7.38, 16.9], [3.45, 2.05, 17.0], [1.67, 4.78, 17.19], [4.46, 4.78, 17.75], [0.67, 2.05, 17.94], [2.76, 7.38, 18.03], [6.15, 7.64, 18.78], [5.86, 3.82, 18.78], [2.55, 1.66, 18.78], [2.84, 5.48, 18.78], [2.47, 3.56, 19.54], [0.96, 5.88, 19.63], [4.13, 0.94, 19.83], [1.34, 0.97, 20.38], [3.77, 5.84, 20.59], [5.3, 3.56, 20.67], [3.03, 3.86, 21.41], [3.36, 7.6, 21.38], [5.66, 5.47, 21.42], [5.28, 1.69, 21.37], [5.46, 7.36, 22.22], [3.41, 2.11, 22.27], [1.75, 4.93, 22.45], [4.51, 4.71, 23.01], [0.55, 1.94, 23.25], [2.6, 7.42, 23.26], [0.65, 7.4, 24.03], [5.51, 3.56, 24.22], [2.58, 1.66, 24.12], [2.97, 5.51, 24.07], [1.9, 3.63, 24.72], [5.92, 5.83, 25.36], [6.25, 15.19, 25.58], [4.93, 12.54, 7.17], [1.25, 9.69, 7.48], [3.21, 15.07, 7.55], [0.09, 0.1, 8.18], [6.0, 11.3, 8.05], [2.99, 9.31, 8.37], [3.5, 13.2, 8.3], [3.16, 11.22, 9.0], [1.55, 13.53, 8.98], [4.76, 8.63, 9.17], [1.98, 8.57, 9.99], [4.35, 13.53, 10.11], [5.85, 11.2, 10.1], [3.69, 11.49, 10.89], [4.0, 15.26, 10.94], [6.25, 13.11, 10.82], [5.91, 9.32, 10.88], [6.12, 15.02, 11.61], [4.04, 9.7, 11.72], [2.26, 12.43, 11.91], [5.04, 12.43, 12.48], [1.25, 9.7, 12.67], [3.35, 15.02, 12.76], [6.74, 15.28, 13.52], [6.44, 11.46, 13.52], [3.13, 9.31, 13.52], [3.43, 13.13, 13.52], [3.05, 11.2, 14.27], [1.54, 13.52, 14.36], [4.75, 8.61, 14.55], [1.96, 8.61, 15.11], [4.33, 13.52, 15.31], [5.84, 11.2, 15.4], [3.66, 11.46, 16.15], [3.95, 15.28, 16.15], [6.21, 13.13, 16.15], [5.92, 9.31, 16.15], [6.13, 15.02, 16.9], [4.04, 9.7, 17.0], [2.26, 12.43, 17.19], [5.04, 12.43, 17.75], [1.25, 9.7, 17.94], [3.35, 15.02, 18.03], [6.74, 15.28, 18.78], [6.44, 11.46, 18.78], [3.13, 9.31, 18.78], [3.43, 13.13, 18.78], [3.05, 11.2, 19.54], [1.54, 13.52, 19.63], [4.73, 8.6, 19.88], [1.96, 8.61, 20.42], [4.32, 13.45, 20.59], [5.9, 11.18, 20.69], [3.63, 11.51, 21.44], [3.92, 15.25, 21.34], [6.26, 13.09, 21.4], [5.92, 9.29, 21.47], [5.98, 15.0, 22.1], [4.05, 9.75, 22.34], [2.28, 12.41, 22.64], [5.08, 12.43, 22.97], [1.23, 9.71, 23.34], [3.12, 14.99, 23.12], [0.1, 0.05, 23.76], [6.43, 11.48, 23.97], [3.22, 9.24, 24.08], [3.66, 13.3, 24.15], [4.2, 10.89, 25.3], [1.78, 12.64, 25.31], [4.86, 8.2, 25.22], [4.4, 14.58, 37.63], [1.69, 14.03, 37.28], [1.89, 1.77, 36.8], [4.66, 1.14, 36.88], [0.44, 0.06, 34.99], [4.41, 14.71, 34.84], [4.58, 2.49, 34.31], [1.8, 1.88, 34.12], [3.16, 0.73, 32.45], [0.39, 0.11, 32.28], [1.73, 3.18, 31.74], [4.52, 2.56, 31.57], [0.32, 1.43, 29.89], [3.11, 0.8, 29.74], [1.51, 14.08, 29.16], [1.7, 3.26, 29.04], [3.0, 2.12, 27.37], [0.27, 1.44, 27.22], [4.32, 14.79, 26.7], [1.64, 14.0, 26.41], [5.86, 9.48, 37.63], [3.16, 8.93, 37.28], [4.52, 11.96, 36.8], [1.72, 11.33, 36.88], [3.07, 10.25, 34.99], [5.88, 9.61, 34.84], [1.65, 12.68, 34.31], [4.44, 12.07, 34.12], [5.8, 10.92, 32.45], [3.02, 10.3, 32.28], [4.36, 13.37, 31.74], [1.59, 12.75, 31.57], [2.93, 11.61, 29.87], [5.72, 10.98, 29.74], [2.97, 8.98, 29.18], [4.28, 13.45, 29.06], [5.65, 12.4, 27.45], [2.98, 11.67, 27.1], [5.38, 9.69, 26.62], [2.44, 9.1, 26.5], [1.76, 4.39, 37.63], [4.63, 3.84, 37.28], [5.99, 6.86, 36.8], [3.19, 6.23, 36.88], [4.54, 5.15, 34.99], [1.78, 4.52, 34.84], [3.11, 7.58, 34.31], [5.9, 6.98, 34.12], [1.7, 5.83, 32.45], [4.49, 5.2, 32.28], [5.83, 8.28, 31.74], [3.05, 7.65, 31.57], [4.4, 6.52, 29.81], [1.63, 5.89, 29.75], [4.48, 3.88, 29.18], [5.71, 8.36, 29.01], [1.61, 7.23, 27.46], [4.5, 6.56, 26.77], [1.65, 4.56, 26.58], [4.46, 3.72, 26.47]], "relaxed_positions_A": [[4.34, 4.9, 7.17], [0.67, 2.05, 7.48], [2.63, 7.43, 7.55], [0.68, 7.74, 8.18], [5.42, 3.66, 8.05], [2.41, 1.66, 8.37], [2.92, 5.56, 8.3], [2.57, 3.58, 9.0], [0.97, 5.89, 8.98], [4.17, 0.98, 9.17], [1.39, 0.93, 9.99], [3.76, 5.89, 10.11], [5.27, 3.55, 10.1], [3.11, 3.84, 10.89], [3.41, 7.62, 10.94], [5.67, 5.47, 10.82], [5.32, 1.67, 10.88], [5.53, 7.38, 11.61], [3.46, 2.05, 11.72], [1.68, 4.78, 11.91], [4.46, 4.78, 12.48], [0.67, 2.05, 12.67], [2.76, 7.38, 12.76], [6.15, 7.64, 13.52], [5.86, 3.82, 13.52], [2.55, 1.66, 13.52], [2.84, 5.48, 13.52], [2.47, 3.56, 14.27], [0.96, 5.88, 14.36], [4.16, 0.96, 14.55], [1.38, 0.96, 15.11], [3.74, 5.88, 15.31], [5.25, 3.56, 15.4], [3.08, 3.82, 16.15], [3.37, 7.64, 16.15], [5.63, 5.48, 16.15], [5.33, 1.66, 16.15], [5.55, 7.38, 16.9], [3.45, 2.05, 17.0], [1.67, 4.78, 17.19], [4.46, 4.78, 17.75], [0.67, 2.05, 17.94], [2.76, 7.38, 18.03], [6.15, 7.64, 18.78], [5.86, 3.82, 18.78], [2.55, 1.66, 18.78], [2.84, 5.48, 18.78], [2.47, 3.56, 19.54], [0.96, 5.88, 19.63], [4.14, 0.95, 19.8], [1.33, 0.96, 20.36], [3.77, 5.87, 20.57], [5.3, 3.57, 20.66], [3.02, 3.88, 21.42], [3.36, 7.62, 21.39], [5.65, 5.47, 21.42], [5.27, 1.69, 21.37], [5.46, 7.37, 22.2], [3.38, 2.11, 22.21], [1.76, 4.99, 22.43], [4.49, 4.71, 23.0], [0.51, 1.96, 23.25], [2.59, 7.45, 23.27], [0.65, 7.4, 24.01], [5.49, 3.57, 24.26], [2.58, 1.67, 24.08], [2.97, 5.52, 24.08], [1.89, 3.63, 24.68], [5.96, 5.85, 25.33], [6.29, 15.16, 25.58], [4.93, 12.54, 7.17], [1.25, 9.69, 7.48], [3.21, 15.07, 7.55], [0.09, 0.1, 8.18], [6.0, 11.3, 8.05], [2.99, 9.31, 8.37], [3.5, 13.2, 8.3], [3.16, 11.22, 9.0], [1.55, 13.53, 8.98], [4.76, 8.63, 9.17], [1.98, 8.57, 9.99], [4.35, 13.53, 10.11], [5.85, 11.2, 10.1], [3.69, 11.49, 10.89], [4.0, 15.26, 10.94], [6.25, 13.11, 10.82], [5.91, 9.32, 10.88], [6.12, 15.02, 11.61], [4.04, 9.7, 11.72], [2.26, 12.43, 11.91], [5.04, 12.43, 12.48], [1.25, 9.7, 12.67], [3.35, 15.02, 12.76], [6.74, 15.28, 13.52], [6.44, 11.46, 13.52], [3.13, 9.31, 13.52], [3.43, 13.13, 13.52], [3.05, 11.2, 14.27], [1.54, 13.52, 14.36], [4.75, 8.61, 14.55], [1.96, 8.61, 15.11], [4.33, 13.52, 15.31], [5.84, 11.2, 15.4], [3.66, 11.46, 16.15], [3.95, 15.28, 16.15], [6.21, 13.13, 16.15], [5.92, 9.31, 16.15], [6.13, 15.02, 16.9], [4.04, 9.7, 17.0], [2.26, 12.43, 17.19], [5.04, 12.43, 17.75], [1.25, 9.7, 17.94], [3.35, 15.02, 18.03], [6.74, 15.28, 18.78], [6.44, 11.46, 18.78], [3.13, 9.31, 18.78], [3.43, 13.13, 18.78], [3.05, 11.2, 19.54], [1.54, 13.52, 19.63], [4.74, 8.61, 19.86], [1.96, 8.61, 20.41], [4.35, 13.47, 20.56], [5.89, 11.18, 20.68], [3.65, 11.5, 21.43], [3.91, 15.24, 21.33], [6.28, 13.08, 21.42], [5.93, 9.31, 21.48], [5.96, 15.01, 22.09], [4.05, 9.73, 22.32], [2.32, 12.45, 22.56], [5.07, 12.43, 22.96], [1.24, 9.77, 23.34], [3.08, 15.04, 23.1], [0.05, 0.08, 23.76], [6.14, 11.4, 24.2], [3.21, 9.26, 24.09], [3.59, 13.31, 24.09], [4.28, 10.84, 25.2], [1.75, 12.67, 25.24], [4.86, 8.2, 25.17], [4.33, 14.54, 37.64], [1.63, 13.99, 37.3], [1.82, 1.73, 36.81], [4.59, 1.1, 36.9], [0.37, 0.02, 35.01], [4.35, 14.67, 34.86], [4.52, 2.45, 34.33], [1.74, 1.85, 34.14], [3.1, 0.7, 32.47], [0.32, 0.07, 32.3], [1.66, 3.15, 31.76], [4.46, 2.52, 31.59], [0.28, 1.39, 29.91], [3.06, 0.78, 29.75], [1.49, 14.04, 29.16], [1.66, 3.24, 29.04], [2.97, 2.06, 27.35], [0.23, 1.41, 27.25], [4.33, 14.76, 26.65], [1.66, 13.97, 26.39], [5.8, 9.44, 37.64], [3.1, 8.9, 37.3], [4.46, 11.92, 36.81], [1.66, 11.29, 36.9], [3.01, 10.21, 35.01], [5.82, 9.58, 34.86], [1.58, 12.64, 34.33], [4.37, 12.04, 34.14], [5.73, 10.89, 32.47], [2.96, 10.26, 32.3], [4.3, 13.34, 31.76], [1.52, 12.71, 31.59], [2.89, 11.57, 29.87], [5.67, 10.96, 29.76], [2.93, 8.94, 29.21], [4.27, 13.42, 29.05], [5.65, 12.33, 27.41], [2.98, 11.63, 27.08], [5.42, 9.61, 26.64], [2.48, 9.04, 26.56], [1.7, 4.35, 37.64], [4.56, 3.8, 37.3], [5.92, 6.83, 36.81], [3.12, 6.2, 36.9], [4.47, 5.12, 35.01], [1.71, 4.48, 34.86], [3.05, 7.55, 34.33], [5.84, 6.94, 34.14], [1.63, 5.79, 32.47], [4.42, 5.17, 32.3], [5.77, 8.24, 31.76], [2.99, 7.62, 31.59], [4.35, 6.48, 29.83], [1.6, 5.87, 29.75], [4.45, 3.82, 29.21], [5.68, 8.33, 29.04], [1.57, 7.19, 27.44], [4.48, 6.55, 26.72], [1.6, 4.52, 26.57], [4.41, 3.72, 26.51]], "largest_force_eV_per_A": 0.042}, "notes_on_the_results": {"warnings": ["The Fermi level has reached r²SCAN's own conduction band, whose carriers hold it back, so the barriers are less sure. The edges are read just behind the relaxed atoms.", "A negative barrier's size isn't reliable, since the edges were corrected after the charge had settled, and the k-mesh misses the band's extremum. It means that there is little or no barrier, and that the other is about the gap.", "The joined cell has rearranged, moving an atom of O in ZnSnO₃ by 1.5 Å, and another search could end elsewhere.", "The crystals have begun to react or mix, and the values include that. These atoms have lost at least half of their shortest bonds to their own crystal, and are bonded to the other: 1 O of ZnSnO₃ (from Sn to Si)."]}, "run_times": ["structure search with the learned potential PET-MAD and D3 (200 atoms): 969 s on 16 vCPUs (AMD EPYC).", "r²SCAN+rVV10 potentials and edges of a bulk crystal in our DFT code (10 atoms): 10 s on 16 vCPUs (AMD EPYC).", "HSE06 band edges of a bulk crystal in our DFT code (10 atoms): 19 s on 16 vCPUs (AMD EPYC).", "r²SCAN+rVV10 relaxation of a slab in our DFT code, 3 runs (60 to 200 atoms): 136 to 1,051 s each on 16 vCPUs (Intel Xeon).", "r²SCAN+rVV10 single point of a slab in our DFT code, 3 runs (60 to 200 atoms): 40 to 546 s each on 16 vCPUs (Intel Xeon)."]}